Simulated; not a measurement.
{"property": "local vibrational modes of a defect", "host": "orthorhombic Si₂N₂O", "formula": "Si2N2O", "defect": "P on a site of Si paired with P on a site of Si", "symbol": "P_Si–P_Si", "charge": "-2", "space_group_of_the_host": "Cmc2_1", "series": ["Local modes of P on a site of Si paired with another defect, in orthorhombic Si₂N₂O", "Local modes of P_Si–P_Si in orthorhombic Si₂N₂O, by charge", "Local modes of P_Si–P_Si(-2) across hosts"], "method": "Every value is calculated by DFT, and not measured, in the plane-wave PAW program VASP 6.6.1, and is in the meta-GGA r²SCAN unless it's under another method's name. The cell has 80 sites, on the lattice of r²SCAN in our DFT code, with one mean-value k-point, a cutoff of 500 eV and the PAW files N_GW_new, O_GW_new, P_GW and Si. Its charge has a uniform background, and its forces no correction for that. Each run began with a rough one in PBEsol, from neutral atoms, whose mismatch in charge can set off a BRMIX warning there. The form and spin that it starts from were the lowest at this charge in HSE06, in a search of many sites, shapes and spins in our DFT code, on an earlier build, in which this charge is stable for some Fermi levels. That leaves out states whose carrier spreads into the host's bands. Such a search misses a lower form in about 4% of cases. r²SCAN relaxed that start, and moved the light atom (P#1) by ±0.02 Å along three axes. The other force constants began as the perfect supercell's in r²SCAN, with guessed springs for new bonds. Those that a local mode needs were then calculated, by further moves along it, until at least 95% of it lay along calculated moves. That analysis is by our own code. To compare methods, the screened hybrid HSE06 and the GGAs PBEsol and RPBE were each set to relax the defect in that cell, and to move it there along the highest of those modes, up to three (only the highest of a degenerate set), allowing for a small change in their shape. All keep that one lattice. Each method's own would change its values. There is no dispersion term, spin–orbit coupling, temperature or zero-point expansion of the lattice.", "lab_check": "For modes of heavier atoms, r²SCAN passed a check against 45 measured lines in semiconductors, with none in an oxide. It found no mode for one. Its harmonic values of the rest were 2.0% off on average and 9% at worst, and its changes between defects in one host were 8% off, with the right sign in 269 of the 270 that were over 3%. HSE06 was about 2% off, and PBEsol and RPBE 3 to 4% too low. Over both H and heavier atoms, 45 isotope shifts were 4.6% off. Most of the measured lines were read in abstracts, reviews and tables, and no mode in a gap of the host's bands was among them.", "known_error": "In 95 defects in oxides, nitrides and other crystals with wide gaps, a cell of about twice this size changed local modes by 0.5% on average and 2.6% at most, but for one that relaxed otherwise. A 2×2×2 k-mesh changed those of about 120 defects by 0.2% on average and 3% at most. Harder PAW files at 950 eV changed 115 defects' modes by 0.5% on average and 7% at most. Moving every atom changed three defects' by at most 0.2%. A mode near a band's edge can count as local in one cell and not in another, and one can be missed if it's weakly localised, above all in a gap, or if it lies mostly on a displaced neighbour. Under 1,000 cm⁻¹ HSE06's values, which come from its forces, are now and then rough. ", "definitions": "A local mode here lies outside the perfect crystal's phonon bands (over 1% above their top, or in a gap and 2.5% clear of them), and has at least 30% of its kinetic energy on the light atoms and their neighbours. The defect's other atoms may have modes of their own, which are given apart, and only where they were calculated and lie over 2% above the bands. The point group is that of the atoms within about 3 Å of the defect, to 0.05 Å. Modes that it makes degenerate are given as one, at their mean, since the cell's shape and its k-points can split them, and can lower the point group too. Wavenumbers are harmonic unless they're called anharmonic, and are for each element's commonest isotope. Whether a mode shows in infrared absorption or Raman scattering isn't calculated. A light atom's force constants and own wavenumbers are with every other atom held, along its three principal axes, and aren't lines of a spectrum. Its quartiles are those of the wavenumbers among which its kinetic energy along that axis is shared once all atoms move. Inside the host's bands these are rough, since they rest mostly on the perfect crystal's force constants, and are no sharp lines. A small v is a vacancy.", "structure_in_r²SCAN": {"shape": "One P lies between the sites, with 1 O at 1.70 Å and 1 N at 1.83 Å. One P lies on a 4-fold site of Si, with 3 N at 1.53 to 1.70 Å and 1 O at 1.59 Å. A 4-fold site of Si is empty, 2.05 Å from the P and 3.05 Å from the P. Those two atoms are 5.03 Å apart.", "point_group": "C1", "atoms_Å": {"P#1": "0.000 0.000 0.000", "N#2": "0.809 1.069 0.734", "O#3": "-1.564 0.267 0.157", "N#4": "0.319 -0.141 -1.622", "N#5": "0.233 -1.535 0.682", "P#6": "2.218 4.466 0.645", "Si#7": "-0.068 -1.650 -2.432", "Si#8": "1.239 1.098 2.326"}, "largest_force_left_eV/Å": 0.005}, "electrons_in_r²SCAN": {"net_spin_μB": 0, "least_gap_within_one_spin_at_the_k_point_eV": 2.87, "energies_of_other_net_spins_above_it_unrelaxed_eV": {"2 μB": 2.4}}, "top_of_the_host's_phonon_bands_in_r²SCAN": "1209 cm⁻¹, from the force constants of a perfect cell of 160 sites. Those lack the long-range field of the longest longitudinal optical waves, which may lie higher, or in a gap. Without that field a gap among the optical bands can also close, and a mode in it then isn't listed.", "local_modes": [{"r²SCAN_wavenumber_cm⁻¹": 1329, "degeneracy": 1, "lies": "10% above the host's phonon bands", "motion": "It mainly stretches N#2–P#1.", "shares_of_its_kinetic_energy": {"N#2": 0.74, "P#1": 0.17, "Si#8": 0.03}, "moves_for_a_longest_of_1": {"P#1": "-0.16 -0.22 -0.18", "N#2": "0.48 0.51 0.71", "O#3": "-0.06 -0.01 0.00", "Si#8": "-0.04 -0.01 -0.14"}, "changes_of_bonds_with_those_moves": {"P#1–N#2": 1.28, "P#1–N#4": -0.15}, "isotopes_in_r²SCAN": [{"change": "¹⁵N in place of ¹⁴N at N#2", "wavenumber_cm⁻¹": 1297, "shift_cm⁻¹": -32.6}], "by_method_cm⁻¹": {"r²SCAN": 1329, "HSE06": 1341, "PBEsol": 1291, "RPBE": 1276}, "methods'_range_as_%_of_their_mean": 4.9}, {"r²SCAN_wavenumber_cm⁻¹": 823, "degeneracy": 1, "lies": "in the gap between the host's phonon bands, from 768 to 890 cm⁻¹", "motion": "It's mostly a motion of other atoms, with under a tenth of its kinetic energy on P#1.", "shares_of_its_kinetic_energy": {"N#4": 0.31, "Si#8": 0.17, "N#2": 0.11, "Si#7": 0.09, "P#1": 0.08, "N#5": 0.07}, "moves_for_a_longest_of_1": {"P#1": "-0.10 -0.09 -0.31", "N#2": "0.04 0.41 -0.44", "O#3": "-0.09 0.01 0.02", "N#4": "-0.41 -0.91 -0.04", "N#5": "-0.04 -0.24 0.39", "Si#7": "0.14 0.31 0.15", "Si#8": "0.18 -0.02 0.49"}, "changes_of_bonds_with_those_moves": {"P#1–N#2": 0.36, "P#1–N#4": -0.25, "P#1–N#5": 0.42}, "by_method_cm⁻¹": {"r²SCAN": 823, "HSE06": 830, "PBEsol": 808, "RPBE": 801}, "methods'_range_as_%_of_their_mean": 3.6}], "light_atoms_in_r²SCAN": [{"atom": "P#1", "neighbours_Å": {"N#2": 1.528, "O#3": 1.594, "N#4": 1.659, "N#5": 1.696}, "principal_axes": [{"axis": "-0.51 -0.63 -0.59", "force_constant_eV/Å²": 72.6, "own_wavenumber_cm⁻¹": 798, "quartiles_cm⁻¹": [330, 610, 1000]}, {"axis": "-0.73 -0.05 0.68", "force_constant_eV/Å²": 44.6, "own_wavenumber_cm⁻¹": 626, "quartiles_cm⁻¹": [330, 630, 720]}, {"axis": "0.46 -0.78 0.43", "force_constant_eV/Å²": 37.7, "own_wavenumber_cm⁻¹": 575, "quartiles_cm⁻¹": [300, 520, 700]}]}], "bonds_by_method_Å": {"P#1–N#2": {"r²SCAN": 1.528, "HSE06": 1.527, "PBEsol": 1.54, "RPBE": 1.545}}, "host_crystal": {"primitive_cell_Å": ["0.0000 0.0000 4.8559", "4.4423 2.7505 0.0000", "-4.4423 2.7505 0.0000"], "supercell_matrices": {"80 sites": [[0, 2, 0], [1, -1, -2], [-2, 1, 0]]}}, "run_times": ["r²SCAN relaxation, force constants and local modes, in VASP, in the small cell (80 atoms): 3,190 s on 16 vCPUs (Intel Xeon).", "HSE06 relaxation and displacements, in VASP, in the small cell (80 atoms): 952 s on 32 vCPUs (Intel Xeon).", "PBEsol relaxation and displacements, in VASP, in the small cell (80 atoms): 370 s on 16 vCPUs (Intel Xeon).", "RPBE relaxation and displacements, in VASP, in the small cell (80 atoms): 370 s on 16 vCPUs (AMD EPYC).", "r²SCAN single point at another spin, in VASP, in the small cell (80 atoms): 157 s on 16 vCPUs (Intel Xeon)."]}